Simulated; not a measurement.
{"title": "Ordered monolayers of R–PO(OH)₂ (R = undec-10-enyl) on bare Cu(111)", "method": "Plane-wave PAW DFT in VASP 6.6.1, at 0 K with no vibrations. rev-vdW-DF2 relaxed the structures, and r²SCAN+rVV10, optB88-vdW and BEEF-vdW are single points on those. The three vdW-DFs use VASP's recommended PAW datasets at 500 eV, and r²SCAN+rVV10 harder ones at 600 eV. The single points have real-space projectors, a dipole correction and on a metal a finer mesh of k-points than the relaxations. Smearing is Gaussian, of 0.15 eV on a metal and otherwise 0.03, and energies are extrapolated to none. At each density, rigid molecules with extended chains were packed from random starts, the learned potential PET-MAD-S with D3 relaxed and varied the best of those, and DFT relaxed the lowest few. The free molecule is the lowest of up to four conformers, with its chain extended. A second search on the potential began from the lowest arrangements of the heads and their protons that it had found with ethyl tails.", "known_errors": "This kind of calculation missed our marks against measured monolayers, each of which was compared at its measured density, or else at the one with the lowest energy per molecule. For 33 layers the change of work function was off by 0.5 to 0.6 eV (69 to 87%, by the functional), mostly too negative, which is about as poor as guessing one value. Only 8 of those were measured from a clean face, and there rev-vdW-DF2 was off by 0.4 eV (56%). The tilts of 22 were off by 23° (109%), mostly too large. The thicknesses of 13 were off by 18%, and the densities of 18 by 19%, both mostly too small. The energies are unchecked. A second, harder search of 55 random layers found a packing over 0.1 eV lower for 3 of them, by up to 0.3 eV (16%). It moved their changes of work function, which depend strongly on the packing, by about 0.14 eV (12%) on average, and by up to 1.6 eV. Finer k-points moved 16 layers' energies by at most 0.02 eV (0.3% on average). The layer is a perfect crystal with at most three molecules in its cell, on a flat face. So small a cell can space the heads unevenly, which overstates a layer's crowding. A real layer has disordered chains, domains and pinholes, and may rebuild the face, as thiolates do on Cu, Ag and Au by binding adatoms. The search started from the stated form of the head, with acidic protons free to move, so another form may be lower. No barrier to forming the layer, or to its falling apart, was calculated. The energies leave out the entropy that a gas loses on binding, and any solvent, so they don't by themselves say which density forms. ", "face": {"name": "bare Cu(111)", "made": "The slab was cut from the bulk crystal, with 4 atomic layers. The lowest 2 are held at the bulk's places. It keeps the lattice constants of r²SCAN+rVV10, and was relaxed again in each layer's own cell."}, "molecule": {"formula": "C₁₁H₂₃O₃P", "smiles": "OP(=O)(O)CCCCCCCCCC=C", "R": "undec-10-enyl"}, "equation": "R–PO(OH)₂ → RPO₃H* + ½ H₂", "notation": "* marks what is on the face, and a negative energy is downhill from the clean face and the gas. A tilt is from the face's normal, and the thickness runs from the clean face's highest atom to each molecule's highest, both other than H, and is averaged over the cell's molecules. The change of work function is that of the vacuum level over the face, against that under the slab.", "layers": [{"molecules_per_nm²": 5.21, "area_per_molecule_Å²": 19.2, "molecules_in_the_cell": 2, "k_points": "5×10", "energy_of_the_equation_per_molecule_eV": {"rev-vdW-DF2": -2.1, "r²SCAN+rVV10": -2.44, "optB88-vdW": -2.61, "BEEF-vdW": -1.3}, "energy_per_area_in_rev-vdW-DF2_eV_per_nm²": -10.9, "change_of_work_function_eV": {"rev-vdW-DF2": -0.71, "r²SCAN+rVV10": -0.73, "optB88-vdW": -0.66, "BEEF-vdW": -0.53}, "work_function_of_the_clean_slab_eV": {"rev-vdW-DF2": 5.07, "r²SCAN+rVV10": 4.95, "optB88-vdW": 5.09, "BEEF-vdW": 4.99}, "tilt_of_each_tail_degrees": [29, 28], "thickness_Å": 15.3, "gauche_bonds_within_the_cell's_tails": 0, "each_molecule's_bonds_to_the_face_Å": ["O–Cu 2.04, O–Cu 2.08", "O–Cu 2.01, O–Cu 2.06, O–Cu 2.21"], "packings_relaxed_with_the_potential": 240, "DFT's_other_packings_above_it_eV_per_molecule": [0.0, 0.01, 0.03]}, {"molecules_per_nm²": 4.55, "area_per_molecule_Å²": 22.0, "molecules_in_the_cell": 1, "k_points": "8×9", "energy_of_the_equation_per_molecule_eV": {"rev-vdW-DF2": -2.12, "r²SCAN+rVV10": -2.43, "optB88-vdW": -2.63, "BEEF-vdW": -1.42}, "energy_per_area_in_rev-vdW-DF2_eV_per_nm²": -9.7, "change_of_work_function_eV": {"rev-vdW-DF2": -0.68, "r²SCAN+rVV10": -0.72, "optB88-vdW": -0.62, "BEEF-vdW": -0.51}, "work_function_of_the_clean_slab_eV": {"rev-vdW-DF2": 5.06, "r²SCAN+rVV10": 4.94, "optB88-vdW": 5.06, "BEEF-vdW": 4.98}, "tilt_of_each_tail_degrees": [38], "thickness_Å": 14.3, "gauche_bonds_within_the_cell's_tails": 0, "each_molecule's_bonds_to_the_face_Å": ["O–Cu 2.06, O–Cu 2.07"], "packings_relaxed_with_the_potential": 235, "DFT's_other_packings_above_it_eV_per_molecule": [0.02, 0.02]}, {"molecules_per_nm²": 3.64, "area_per_molecule_Å²": 27.4, "molecules_in_the_cell": 1, "k_points": "7×10", "energy_of_the_equation_per_molecule_eV": {"rev-vdW-DF2": -2.11, "r²SCAN+rVV10": -2.47, "optB88-vdW": -2.58, "BEEF-vdW": -1.4}, "energy_per_area_in_rev-vdW-DF2_eV_per_nm²": -7.7, "change_of_work_function_eV": {"rev-vdW-DF2": -0.72, "r²SCAN+rVV10": -0.77, "optB88-vdW": -0.69, "BEEF-vdW": -0.58}, "work_function_of_the_clean_slab_eV": {"rev-vdW-DF2": 5.07, "r²SCAN+rVV10": 4.95, "optB88-vdW": 5.08, "BEEF-vdW": 4.99}, "tilt_of_each_tail_degrees": [52], "thickness_Å": 12.0, "gauche_bonds_within_the_cell's_tails": 0, "each_molecule's_bonds_to_the_face_Å": ["O–Cu 2.07, O–Cu 2.12, O–Cu 2.28"], "packings_relaxed_with_the_potential": 239, "DFT's_other_packings_above_it_eV_per_molecule": [0.01, 0.06]}], "between_the_densities": {"molecules_per_nm²_with_the_lowest_energy_per_molecule": {"rev-vdW-DF2": 4.55, "r²SCAN+rVV10": 3.64, "optB88-vdW": 4.55, "BEEF-vdW": 4.55}, "one_density_is_within_0.05_eV_of_the_lowest_in_every_method": true, "energy_of_each_added_molecule_eV": {"from 3.64 to 4.55 per nm²": {"rev-vdW-DF2": -2.2, "r²SCAN+rVV10": -2.2, "optB88-vdW": -2.8, "BEEF-vdW": -1.5}, "from 4.55 to 5.21 per nm²": {"rev-vdW-DF2": -1.9, "r²SCAN+rVV10": -2.5, "optB88-vdW": -2.5, "BEEF-vdW": -0.4}}, "note": "An added molecule's energy is a small difference between two layers, which magnifies their errors several times."}, "structure_of_one_layer": {"molecules_per_nm²": 4.55, "cell_Å": [[-2.518, 4.36, 0.0], [-3.776, -2.18, 0.0], [0.0, 0.0, 42.0]], "atoms_Å": ["Cu -2.52 1.45 1.00 held", "Cu -1.26 0.73 3.06 held", "Cu 0.01 0.01 5.17", "Cu -4.99 1.47 7.20", "Cu -1.26 -0.73 1.00 held", "Cu -2.52 2.91 3.06 held", "Cu -1.22 2.20 5.14", "Cu -3.78 -0.69 7.28", "Cu -3.78 -0.73 1.00 held", "Cu -2.52 -1.45 3.06 held", "Cu -3.76 2.20 5.11", "Cu -2.48 1.46 7.14", "Cu -5.04 1.45 1.00 held", "Cu -3.78 0.73 3.06 held", "Cu -2.50 -0.01 5.16", "Cu -1.21 -0.72 7.23", "O -2.69 -8.20 9.06", "P -3.73 -7.60 10.03", "O -3.20 -6.24 10.63", "O -5.09 -7.35 9.34", "C -4.00 -8.69 11.43", "C -2.81 -8.88 12.38", "C -3.13 -9.93 13.44", "C -1.94 -10.26 14.35", "C -2.27 -11.31 15.40", "C -1.09 -11.69 16.29", "C -1.44 -12.72 17.36", "C -0.25 -13.10 18.25", "C -0.63 -14.08 19.36", "C 0.56 -14.49 20.19", "C 0.70 -14.28 21.50", "H -6.25 -7.94 10.06", "H -4.30 -9.65 10.99", "H -4.88 -8.30 11.98", "H -1.93 -9.20 11.80", "H -2.56 -7.92 12.86", "H -3.98 -9.59 14.06", "H -3.47 -10.86 12.95", "H -1.10 -10.61 13.72", "H -1.58 -9.34 14.84", "H -3.10 -10.94 16.04", "H -2.66 -12.22 14.91", "H -0.68 -10.78 16.77", "H -0.27 -12.08 15.65", "H -2.25 -12.32 17.99", "H -1.85 -13.63 16.88", "H 0.18 -12.19 18.70", "H 0.55 -13.54 17.62", "H -1.09 -14.98 18.91", "H -1.40 -13.63 20.02", "H 1.37 -15.00 19.65", "H -0.09 -13.77 22.08", "H 1.59 -14.59 22.04"]}, "run_times": ["rev-vdW-DF2 relaxation of a molecule in VASP, with the learned potential PET-MAD-S choosing the steps, 3 runs (38 atoms): 414 to 546 s each on 32 vCPUs (AMD EPYC, Intel Xeon).", "single points of a molecule in VASP, in rev-vdW-DF2, optB88-vdW, BEEF-vdW (38 atoms): 464 s on 32 vCPUs (AMD EPYC).", "single points of a molecule in VASP, in r²SCAN+rVV10 (38 atoms): 563 s on 32 vCPUs (AMD EPYC).", "rev-vdW-DF2 relaxation of a molecule in VASP, with the learned potential PET-MAD-S choosing the steps (2 atoms): 160 s on 8 vCPUs (AMD EPYC).", "single points of a molecule in VASP, in rev-vdW-DF2, optB88-vdW, BEEF-vdW (2 atoms): 206 s on 8 vCPUs (AMD EPYC).", "single points of a molecule in VASP, in r²SCAN+rVV10 (2 atoms): 183 s on 8 vCPUs (AMD EPYC).", "search over packings with the learned potential PET-MAD-S and D3, 6 runs (52 to 102 atoms): 348 to 1,036 s each on 32 vCPUs (AMD EPYC, Intel Xeon).", "rev-vdW-DF2 relaxation in VASP, with the learned potential PET-MAD-S choosing the steps, 10 runs (53 to 102 atoms): 1,073 to 5,644 s each on 32 vCPUs (AMD EPYC, Intel Xeon).", "rev-vdW-DF2 relaxation in VASP, with the learned potential PET-MAD-S choosing the steps, 7 runs (16 to 28 atoms): 520 to 1,316 s each on 16 vCPUs (AMD EPYC, Intel Xeon).", "single points in VASP, in rev-vdW-DF2, optB88-vdW, BEEF-vdW, 4 runs (53 to 102 atoms): 1,625 to 4,549 s each on 32 vCPUs (AMD EPYC).", "single points in VASP, in r²SCAN+rVV10, 6 runs (16 to 102 atoms): 890 to 4,879 s each on 32 vCPUs (AMD EPYC, Intel Xeon).", "single points in VASP, in rev-vdW-DF2, with spin, 3 runs (53 to 102 atoms): 597 to 1,422 s each on 32 vCPUs (AMD EPYC).", "single points in VASP, in rev-vdW-DF2, optB88-vdW, BEEF-vdW, 4 runs (16 to 28 atoms): 1,623 to 3,507 s each on 16 vCPUs (AMD EPYC, Intel Xeon).", "search over packings with the learned potential PET-MAD-S and D3, 12 runs (28 to 57 atoms): 178 to 610 s each on 16 vCPUs (AMD EPYC, Intel Xeon)."]}